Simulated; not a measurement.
{"property": "segregation of a dopant, solute or vacancy to a planar fault", "host": "Ru", "host_structure": "hcp", "fault": "top of the slip by 1/3[-1 2 -1 0] on (1 0 -1 0)", "guest": "Ag on a site of Ru", "series": ["Guests on sites of Ru at the top of the slip by 1/3[-1 2 -1 0] on (1 0 -1 0) in hcp Ru"], "definition": "A segregation energy is that of the cell with the guest at a site, less that with it at the reference, 10.2 Å from the fault's middle. A negative one means that the fault binds the guest. The crystal has slipped by 0.40 of the vector, where its energy is highest, so a negative one lowers the barrier to slip.", "method": "r²SCAN, with plane waves and PAW, in a fixed periodic cell of 144 sites, in which the faults lie 21 Å apart and the guest 10.1 Å from its images. The learned potential PET-MAD, which knows no charge, relaxed 15 starts, with the guest or its neighbours pushed off each site. r²SCAN relaxed every atom, from each ideal site, keeping each start's symmetry, with each atomic plane's centre held sideways. The plane waves faded out smoothly about a cutoff of 450 eV, with Gaussian smearing of 0.2 eV, and energies are taken to zero width. It was relaxed on 4×4×1 k-points, and its energy is on 6×6×2. The DFT code's search for lower electronic states ran on each final structure, on the coarser mesh, and included magnetic ones. PBEsol and RPBE repeated the main sites as single points on r²SCAN's structures, at 360 and 360 eV. The structures were scaled by 0.996 for PBEsol and 1.011 for RPBE, which brings the pure host to that functional's own volume. There is no spin–orbit coupling, and no vibration or temperature. Neighbours are listed out to 3.22 Å, or to 1.22 times the nearest one's distance if that is more.", "known_errors": "These segregation energies haven't been checked against measurements. Wider or longer cells, or denser k-meshes, moved the energies of ten substitutional solutes in nonmagnetic elemental metals by 0.005 eV (5%) on average, and at most by 0.02. Larger cells weren't tried in compounds. A search with three times the starts and no symmetry changed one of 13 cases drawn at random, none of them an interstitial, by over 0.01 eV. That was Ni in TiN, by 0.06, which can leave its site in several directions. A metal's expansion is an estimate, corrected by the finer mesh's stress and a guessed stiffness, and can differ by 0.05 Å from its relaxed structure's.", "doubts": ["Some of these results are doubtful; see the notes after them."], "segregation_energy_on_the_site_nearest_the_fault's_middle_eV": {"r2SCAN": -0.586, "PBEsol": -0.563, "RPBE": -0.562}, "agreement": "The methods agree on the sign. They span 0.024, or 4% of their mean size.", "sites": [{"height_ang": -0.83, "segregation_energy_eV": {"r2SCAN": -0.586, "PBEsol": -0.563, "RPBE": -0.562}, "r2SCAN": {"without_the_guest": {"neighbours_ang": "1 Ru at 2.570, 4 Ru at 2.678, 2 Ru at 2.704, 2 Ru at 2.724, 2 Ru at 2.911, 2 Ru at 3.152", "bader_charge_e": 0.0}, "neighbours_ang": "1 Ru at 2.585, 2 Ru at 2.725, 2 Ru at 2.743, 2 Ru at 2.761, 1 Ru at 2.783, 1 Ru at 2.804, 2 Ru at 2.920, 2 Ru at 3.164", "move_off_the_site_ang": 0.04, "bader_charge_e": -0.1, "segregation_on_the_coarser_mesh_eV": -0.586}}, {"height_ang": -1.73, "segregation_energy_eV": {"r2SCAN": -0.425, "PBEsol": -0.416, "RPBE": -0.411}, "r2SCAN": {"without_the_guest": {"neighbours_ang": "1 Ru at 2.570, 2 Ru at 2.589, 2 Ru at 2.639, 4 Ru at 2.678, 2 Ru at 2.704", "bader_charge_e": 0.0}, "neighbours_ang": "1 Ru at 2.600, 2 Ru at 2.683, 1 Ru at 2.716, 1 Ru at 2.727, 1 Ru at 2.740, 3 Ru at 2.759, 2 Ru at 2.773", "move_off_the_site_ang": 0.08, "bader_charge_e": -0.14, "segregation_on_the_coarser_mesh_eV": -0.433}}, {"height_ang": -3.2, "segregation_energy_eV": {"r2SCAN": -0.006}, "r2SCAN": {"without_the_guest": {"neighbours_ang": "2 Ru at 2.589, 4 Ru at 2.647, 2 Ru at 2.704, 4 Ru at 2.725", "bader_charge_e": 0.01}, "neighbours_ang": "2 Ru at 2.670, 4 Ru at 2.695, 4 Ru at 2.745, 2 Ru at 2.768", "move_off_the_site_ang": 0.03, "bader_charge_e": -0.1, "segregation_on_the_coarser_mesh_eV": -0.031}}, {"height_ang": -8.68, "segregation_energy_eV": {"r2SCAN": 0.055}, "r2SCAN": {"without_the_guest": {"neighbours_ang": "6 Ru at 2.642, 2 Ru at 2.696, 4 Ru at 2.704", "bader_charge_e": 0.0}, "neighbours_ang": "6 Ru at 2.697, 6 Ru at 2.744", "move_off_the_site_ang": 0.0, "bader_charge_e": -0.12, "segregation_on_the_coarser_mesh_eV": 0.054}}, {"height_ang": 10.25, "role": "the reference", "stands_at_eV": 0.0, "r2SCAN": {"without_the_guest": {"neighbours_ang": "6 Ru at 2.642, 6 Ru at 2.705", "bader_charge_e": 0.0}, "neighbours_ang": "4 Ru at 2.693, 2 Ru at 2.701, 3 Ru at 2.746, 3 Ru at 2.750", "move_off_the_site_ang": 0.0, "bader_charge_e": -0.12}}], "relaxation_volume_at_the_reference_from_the_cell's_pressure_r2SCAN_ang3": 3.1, "clean_fault_r2SCAN": {"energy_mJ_per_m2": 1213, "expansion_along_the_normal_ang": 0.19, "volume_for_each_site_ang3": 13.62}, "perfect_crystal_r2SCAN": {"space_group": "P6_3/mmc (194)", "unstrained_cell_to_which_the_indices_refer": {"a_ang": 2.704, "b_ang": 2.704, "c_ang": 4.263, "alpha": 90.0, "beta": 90.0, "gamma": 120.0}, "bulk_modulus_at_fixed_shape_and_sites_GPa": 338}, "structures_r2SCAN": {"about": "The atoms are those nearest the guest, in Å from it, with z along the fault's normal.", "cell_ang": [[5.409, -8.525, 0.0], [5.409, 8.525, 0.0], [0.27, 0.0, 21.272]], "at_a_height_of_-0.83_ang": ["Ag 0.000 0.000 0.000", "Ru 0.274 0.000 2.570", "Ru 1.348 2.173 -0.942", "Ru 1.348 -2.173 -0.942", "Ru -1.362 2.187 -0.941", "Ru -1.362 -2.187 -0.941", "Ru 2.761 0.000 -0.025", "Ru -2.761 0.000 -0.032", "Ru -1.370 0.000 -2.423", "Ru 1.370 0.000 -2.447", "Ru -1.095 2.165 1.624", "Ru -1.095 -2.165 1.624", "Ru 1.632 2.160 1.637", "Ru 1.632 -2.160 1.637", "Ru -2.427 0.000 2.518", "Ru -0.005 2.124 -3.201", "Ru -0.005 -2.124 -3.201", "Ru 2.959 0.000 2.525", "Ru -0.003 4.267 -0.033", "Ru -0.003 -4.267 -0.033", "Ru 0.269 2.146 3.994", "Ru 0.269 -2.146 3.994", "Ru -3.786 -2.115 1.628", "Ru -3.786 2.115 1.628", "Ru -4.059 -2.140 -0.931", "Ru -4.059 2.140 -0.931", "Ru 2.704 2.133 -3.206", "Ru 2.704 -2.133 -3.206", "Ru -2.710 -2.133 -3.205", "Ru -2.710 2.133 -3.205"], "at_the_reference": ["Ag 0.000 0.000 0.000", "Ru -1.367 2.182 0.789", "Ru 1.367 -2.183 0.789", "Ru 1.367 2.183 0.789", "Ru -1.367 -2.182 0.789", "Ru 0.000 -2.188 -1.584", "Ru 0.000 2.188 -1.584", "Ru 2.744 0.000 0.006", "Ru -2.745 0.000 0.006", "Ru 1.375 0.000 2.380", "Ru -1.376 0.000 2.380", "Ru -1.370 0.000 -2.384", "Ru 1.369 0.000 -2.384", "Ru 2.699 -2.132 -1.562", "Ru 2.699 2.132 -1.562", "Ru -2.700 -2.132 -1.562", "Ru -2.700 2.132 -1.562", "Ru 0.000 -2.127 3.123", "Ru 0.000 2.127 3.123", "Ru 0.000 4.265 0.003", "Ru 0.000 -4.265 0.003", "Ru -1.353 -2.138 -3.905", "Ru -1.353 2.138 -3.905", "Ru 1.353 -2.138 -3.905", "Ru 1.353 2.138 -3.905", "Ru 4.060 -2.136 0.779", "Ru 4.060 2.136 0.779", "Ru 2.706 -2.136 3.133", "Ru 2.706 2.136 3.133", "Ru -2.707 -2.136 3.133"]}, "notes_on_the_results": {"doubts": ["The two farthest sites differ by 0.055 eV, or 9% of the largest energy near the fault, so the reference is that uncertain."]}, "run_times": ["r²SCAN relaxation of the perfect crystal, in the DFT code (2 atoms): 19 s on 8 vCPUs (AMD EPYC).", "r²SCAN single points of the perfect crystal, in the DFT code (18 atoms): 277 s on 8 vCPUs (AMD EPYC).", "r²SCAN relaxations and single points along a slip, in the DFT code (18 atoms): 1,127 s on 16 vCPUs (AMD EPYC).", "a search of a guest's sites and forms on the learned potential PET-MAD (144 atoms): 85 s on 16 vCPUs (AMD EPYC).", "r²SCAN runs of the wide cell without a guest, in the DFT code, 2 runs (144 atoms): 123 to 1,258 s each on 16 vCPUs (AMD EPYC).", "r²SCAN relaxation and single point of a guest at one site, in the DFT code, 5 runs (144 atoms): 3,730 to 4,732 s each on 16 vCPUs (AMD EPYC).", "PBEsol search for the perfect crystal's volume, in the DFT code (2 atoms): 7 s on 8 vCPUs (AMD EPYC).", "PBEsol single points on r²SCAN's structures, in the DFT code, 3 runs (144 atoms): 691 to 864 s each on 16 vCPUs (Intel Xeon).", "RPBE search for the perfect crystal's volume, in the DFT code (2 atoms): 9 s on 8 vCPUs (AMD EPYC).", "RPBE single points on r²SCAN's structures, in the DFT code, 3 runs (144 atoms): 711 to 889 s each on 16 vCPUs (AMD EPYC, Intel Xeon)."]}